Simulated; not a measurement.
{"series": "Single impacts of Ar at 15 eV on bare Cu(111), along the normal", "what_changes": "the aim", "about": "These values are gathered from the members' own records, and the series may have further members that aren't given here. A pair of members is compared in the methods that have both. The methods disagree on it if two put it in opposite orders, each by more than any stated margin, and it's otherwise too close to tell if one is within that margin. Signs are counted likewise. A percentage is null where the mean size is within the margin. Agreement between methods doesn't show that they're right.", "quantities": [{"quantity": "the share of its energy that the projectile takes away, in %", "methods_and_checks": ["Each value is from one trajectory of a neutral atom into a slab at rest, by Born–Oppenheimer dynamics in VASP in the functional that is named. In r²SCAN this method passed our check against measured scattering and trapping of noble gases on Pt and W, which doesn't test damage or sputtering. The periodic cells are small, which can change what leaves and the damage. Such cells were tested against much larger ones with Ar, on a learned potential. Where either cell lost an atom off its top, both lost as many in about 70%. The counts of broken bonds differed by 28% of their mean. Bonds are judged by distance."], "members": [{"member": "a point 0.1 Å from the highest Cu atom", "note": "In r²SCAN: The Ar is reflected, and keeps 2.47 eV (16.5% of its energy). Nothing else leaves within 193 fs. No bond is left broken or new.", "r²SCAN": 16.5, "PBEsol": 15.5, "RPBE": 17.8}, {"member": "a point 0.1 Å from the middle of the widest gap between the top atoms", "note": "In r²SCAN: The Ar is reflected, and keeps 2.17 eV (14.4% of its energy). Nothing else leaves within 217 fs. No bond is left broken or new.", "r²SCAN": 14.4}, {"member": "point 1 of an evenly scattered sequence", "note": "In r²SCAN: The Ar is reflected, and keeps 3.76 eV (25.1% of its energy). Nothing else leaves within 205 fs. No bond is left broken or new.", "r²SCAN": 25.1}]}, {"quantity": "the projectile's greatest depth beneath the host's highest atom, in Å", "methods_and_checks": ["Each value is from one trajectory of a neutral atom into a slab at rest, by Born–Oppenheimer dynamics in VASP in the functional that is named. In r²SCAN this method passed our check against measured scattering and trapping of noble gases on Pt and W, which doesn't test damage or sputtering."], "members": [{"member": "a point 0.1 Å from the highest Cu atom", "r²SCAN": -1.34, "PBEsol": -1.34, "RPBE": -1.34}, {"member": "a point 0.1 Å from the middle of the widest gap between the top atoms", "r²SCAN": -0.67}, {"member": "point 1 of an evenly scattered sequence", "r²SCAN": -1.1}]}, {"quantity": "the greatest kinetic energy of any of the slab's atoms, in eV", "methods_and_checks": ["Each value is from one trajectory of a neutral atom into a slab at rest, by Born–Oppenheimer dynamics in VASP in the functional that is named. In r²SCAN this method passed our check against measured scattering and trapping of noble gases on Pt and W, which doesn't test damage or sputtering."], "members": [{"member": "a point 0.1 Å from the highest Cu atom", "r²SCAN": 10.04, "PBEsol": 10.23, "RPBE": 9.93}, {"member": "a point 0.1 Å from the middle of the widest gap between the top atoms", "r²SCAN": 3.07}, {"member": "point 1 of an evenly scattered sequence", "r²SCAN": 7.24}]}, {"quantity": "the potential energy at the step with the greatest force on the projectile, in eV", "methods_and_checks": ["Single points in VASP on structures from one r²SCAN trajectory for each member, counted from the slab at rest and the projectile far away. All the methods share those structures, and what an impact leaves is partly chance, so their agreement doesn't make a jump between members a trend. No such energy has been checked against a measurement."], "members": [{"member": "a point 0.1 Å from the highest Cu atom", "r²SCAN": 10.05, "r²SCAN+rVV10": 9.85, "PBEsol": 9.57, "RPBE": 10.97}, {"member": "a point 0.1 Å from the middle of the widest gap between the top atoms", "r²SCAN": 9.3, "r²SCAN+rVV10": 9.07, "PBEsol": 8.67, "RPBE": 10.57}, {"member": "point 1 of an evenly scattered sequence", "r²SCAN": 8.93, "r²SCAN+rVV10": 8.72, "PBEsol": 8.43, "RPBE": 9.93}], "agreement": {"margin": 0.2, "all methods": {"on_each_member's_sign": {"agree": 3, "disagree": 0}, "on_each_pair's_order": {"agree": 3, "disagree": 0}}, "r²SCAN+rVV10 against r²SCAN": {"on_each_member's_sign": {"agree": 3, "disagree": 0}, "on_each_pair's_order": {"agree": 3, "disagree": 0}, "mean_difference": -0.213, "mean_absolute_difference_as_percent_of_the_mean_size": 2.3, "mean_absolute_difference_in_changes_between_members_as_percent_of_their_mean_size": 2.7}, "PBEsol against r²SCAN": {"on_each_member's_sign": {"agree": 3, "disagree": 0}, "on_each_pair's_order": {"agree": 3, "disagree": 0}, "mean_difference": -0.537, "mean_absolute_difference_as_percent_of_the_mean_size": 5.7, "mean_absolute_difference_in_changes_between_members_as_percent_of_their_mean_size": 13.4}, "RPBE against r²SCAN": {"on_each_member's_sign": {"agree": 3, "disagree": 0}, "on_each_pair's_order": {"agree": 3, "disagree": 0}, "mean_difference": 1.06, "mean_absolute_difference_as_percent_of_the_mean_size": 11.3, "mean_absolute_difference_in_changes_between_members_as_percent_of_their_mean_size": 31.2}}}]}